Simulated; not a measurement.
{"material": "P4mm PbTiO₃(210) on Cmcm SnSe(010)", "family": "junctions of semiconductors and insulators", "design": {"substrate": "SnSe Cmcm", "film": "PbTiO3", "fit": 1}, "method": "One abrupt interface between two stoichiometric slabs in vacuum, at 0 K, with the film strained to the substrate. Indices are on the axes of each space group's standard setting. Each crystal was relaxed beforehand in r²SCAN+rVV10 in VASP. The learned potential PET-MAD ranked its faces and endings, and with D3 chose the arrangement, and but for magnetic metals and some other magnets set the film's thinning and inner displacements and each slab's far face, which DFT holds as they are. r²SCAN+rVV10 in our DFT code (PAW, 480 eV, dipole correction) relaxed up to 6 Å on each side of the interface, and the same atoms of each slab alone, for up to three pairs of endings. The values are those of the pair with the highest work of separation less the cost of its two cuts, which is the potential's less what the bare slabs gain in DFT. Band edges are those of the unstrained bulk crystals in HSE06, plus any spin–orbit shift from r²SCAN in VASP, lined up by the atoms' potentials in each slab's middle, and followed to the interface along any field there.", "check_against_measurements": {"summary": "The valence offsets were compared with published measurements on 103 pairs, whatever face was measured, and the conduction offsets on 40, many of them derived from measured gaps. They were 0.91 and 0.93 eV off (root mean square). Half of the valence offsets were within 0.38 eV, but 19 missed by over 1 eV, and the worst by 3.9 eV. Sorted afterwards, those with a face that is said to be made neutral by a partly filled plane, or with a warning of a field, did no better than predicting no change, and those with a gap of over 6 eV were about 1.2 eV off. The work and the dipole are unchecked. About a fifth of the library was added after this comparison: most of its magnets, ordered alloys and semimetals, every crystal of over 24 atoms, and those with Pr, Nd or a noble gas.", "properties": {"valence offset": {"bar": "missed, with a mean error in a change of 0.92 eV, against a bar of 0.35 and 1.76 for predicting no change", "least_change_taken_as_resolved": "0.95 eV"}, "conduction offset": {"bar": "missed, with a mean error in a change of 0.70 eV, against a bar of 0.35 and 1.42 for predicting no change", "least_change_taken_as_resolved": "0.95 eV"}}}, "known_limit": "Our DFT code often warns that a k-mesh, which is shifted off Γ, lacks the crystal's symmetry. For 107 bulk crystals with that warning, the HSE06 gaps were within 0.1 eV of VASP's. Its effect on the slabs is untested.", "warnings": ["Nothing tests how far the two crystals would react in time, or whether this interface could be grown. Other faces, endings or oxygen contents can give very different values."], "substrate": {"formula": "SnSe", "space_group": "Cmcm", "lattice_lengths_A": [4.255, 11.738, 4.228], "face": "(010)", "cells_in_the_ending": 1, "outer_planes_before_relaxing": "SnSe, SnSe at 2.8 Å", "on_the_relaxed_bare_face": "each element's outermost atom lies at a depth of 0.0 Å for Sn and 0.3 Å for Se", "hse06_gap_eV": 0.49, "r2scan_rvv10_gap_without_spin_orbit_coupling_eV": 0.32, "spin_orbit_coupling_included": true, "bare_ionisation_energy_eV": 4.43, "bare_electron_affinity_eV": 3.95}, "film": {"formula": "PbTiO3", "space_group": "P4mm", "lattice_lengths_A": [3.895, 3.895, 4.133], "face": "(210)", "cells_in_the_ending": 1, "outer_planes_before_relaxing": "TiO₂, PbO at 0.9 Å, TiO₂ at 1.7 Å, PbO at 2.6 Å", "on_the_relaxed_bare_face": "each element's outermost atom lies at a depth of 0.0 Å for O, 0.4 Å for Ti and 1.1 Å for Pb", "note": "The lattice lengths are the unstrained crystal's, and the bare levels the strained film's.", "hse06_gap_eV": 2.86, "r2scan_rvv10_gap_without_spin_orbit_coupling_eV": 2.0, "spin_orbit_coupling_included": true, "bare_ionisation_energy_eV": 5.88, "bare_electron_affinity_eV": 3.03}, "fit": "1 cell of PbTiO₃(210) on 2 of SnSe(010), with [001] along [001], in 36.0 Å² and 87 atoms; the film is strained by +2.3% and −2.3% in the plane and +0.3% along its normal", "values": {"valence_offset_eV": -2.05, "conduction_offset_eV": 0.32, "work_of_separation_J_per_m2": 0.73, "shortest_distance_across_A": 2.19, "interface_dipole_eV": -0.6, "alignment": "straddling (type I), with the lower conduction edge in SnSe and the higher valence edge in SnSe"}, "standard_errors": {}, "definitions": {"valence_offset_eV": "The film's valence edge less the substrate's.", "conduction_offset_eV": "The film's conduction edge less the substrate's.", "work_of_separation_J_per_m2": "The energy to part the interface into two relaxed slabs, with the film still strained.", "shortest_distance_across_A": "The shortest distance between an atom of the substrate and one of the film.", "interface_dipole_eV": "How far joining raises the film's levels against the substrate's, from where a common vacuum level puts them."}, "search": ["the learned potential PET-MAD, with D3's dispersion, relaxed 32 placings of 2 pairs of endings, and has a work of separation of 0.71 J/m² for this one", "SnSe ends, before relaxing and in one cell of its face, in SnSe, SnSe at 2.8 Å", "PbTiO₃ ends, before relaxing and in one cell of its face, in TiO₂, PbO at 0.9 Å, TiO₂ at 1.7 Å, PbO at 2.6 Å"], "other_endings": ["in the same DFT with PbTiO₃ ending in PbO, TiO₂ at 0.9 Å, PbO at 1.7 Å, TiO₂ at 2.6 Å, which ranks 0.14 J/m² behind: valence offset −2.16 eV, conduction offset +0.21 eV, dipole −0.52 eV and work of separation 0.59 J/m², with a bare ionisation energy of 6.08 eV for PbTiO₃ and O–Sn nearest across (its joined cell's furthest atom, of Sn, moved 0.54 Å)"], "bonding": "shortest distance across 2.19 Å (O–Sn, the film's atom first); contacts within 1.17 times their covalent radii and 0.7 Å of both atoms' shortest: O–Sn 2.8 per nm² at 2.19 Å, Ti–Sn 2.8 per nm² at 2.89 Å", "structure": {"cell_A": [[4.228, 0.0, 0.0], [0.0, 8.51, 0.0], [0.0, 0.0, 56.0]], "symbols": "Sn Se Se Sn Sn Se Se Sn Sn Se Se Sn Sn Se Se Sn Sn Se Se Sn Sn Se Se Sn Sn Se Se Sn Sn Se Se Sn Pb O Ti O O Pb O Ti O O Pb O Ti O O Pb O Ti O O Pb O Ti O O Pb O Ti O O Pb O Ti O O Pb O Ti O O Pb O Ti O O Pb O Ti O O Pb O Ti O O", "substrate_atoms": 32, "positions_from_the_learned_potential_A": [[0.92, 8.34, 7.26], [3.19, 2.06, 7.5], [1.07, 8.43, 9.96], [3.02, 1.94, 10.21], [1.06, 2.13, 13.2], [3.17, 0.0, 13.44], [1.06, 2.13, 15.9], [3.17, 0.0, 16.15], [1.06, 0.0, 19.06], [3.17, 2.13, 19.31], [1.06, 0.0, 21.77], [3.17, 2.13, 22.02], [0.89, 2.66, 24.92], [3.0, 4.46, 25.17], [0.94, 2.3, 27.64], [3.21, 0.46, 27.78], [0.92, 4.09, 7.26], [3.19, 6.31, 7.5], [1.07, 4.18, 9.96], [3.02, 6.19, 10.21], [1.06, 6.38, 13.2], [3.17, 4.26, 13.44], [1.06, 6.38, 15.9], [3.17, 4.26, 16.15], [1.06, 4.26, 19.06], [3.17, 6.38, 19.31], [1.06, 4.26, 21.77], [3.17, 6.38, 22.02], [0.85, 6.66, 25.08], [2.98, 0.11, 25.26], [0.83, 6.6, 27.86], [2.96, 4.69, 28.3], [0.48, 6.72, 48.34], [2.89, 2.06, 48.74], [2.51, 0.8, 47.57], [0.71, 0.52, 47.68], [2.93, 4.97, 47.73], [0.15, 3.21, 47.51], [2.89, 7.46, 47.2], [2.6, 5.76, 46.11], [0.78, 5.96, 46.16], [2.9, 1.64, 45.98], [0.33, 8.45, 45.02], [2.91, 4.22, 45.08], [2.54, 2.54, 44.27], [0.79, 2.5, 44.23], [2.93, 6.81, 44.31], [0.31, 5.06, 43.41], [2.93, 0.81, 43.41], [2.57, 7.62, 42.54], [0.79, 7.62, 42.54], [2.92, 3.36, 42.54], [0.31, 1.66, 41.66], [2.93, 5.92, 41.66], [2.57, 4.21, 40.79], [0.79, 4.22, 40.79], [2.92, 8.47, 40.79], [0.31, 6.77, 39.92], [2.93, 2.51, 39.91], [2.57, 0.81, 39.04], [0.79, 0.81, 39.04], [2.92, 5.07, 39.04], [0.31, 3.36, 38.17], [2.93, 7.62, 38.17], [2.57, 5.92, 37.29], [0.79, 5.92, 37.29], [2.92, 1.66, 37.29], [0.31, 8.47, 36.42], [2.93, 4.22, 36.42], [2.57, 2.51, 35.55], [0.79, 2.51, 35.55], [2.92, 6.77, 35.55], [0.3, 5.06, 34.67], [2.95, 0.81, 34.65], [2.57, 7.6, 33.82], [0.8, 7.62, 33.78], [2.93, 3.35, 33.81], [0.32, 1.8, 32.99], [2.97, 5.92, 32.99], [2.55, 4.29, 31.99], [0.78, 4.29, 32.13], [2.89, 8.38, 31.99], [0.4, 6.66, 31.2], [2.85, 2.57, 31.17], [2.51, 0.92, 30.54], [0.77, 0.73, 30.4], [2.84, 5.29, 30.42]], "relaxed_positions_A": [[0.92, 8.34, 7.26], [3.19, 2.06, 7.5], [1.07, 8.43, 9.96], [3.02, 1.94, 10.21], [1.06, 2.13, 13.2], [3.17, 0.0, 13.44], [1.06, 2.13, 15.9], [3.17, 0.0, 16.15], [1.06, 0.0, 19.06], [3.17, 2.13, 19.31], [1.06, 0.0, 21.77], [3.17, 2.13, 22.02], [0.92, 2.59, 24.87], [3.02, 4.42, 25.14], [0.97, 2.27, 27.58], [3.26, 0.44, 27.8], [0.92, 4.09, 7.26], [3.19, 6.31, 7.5], [1.07, 4.18, 9.96], [3.02, 6.19, 10.21], [1.06, 6.38, 13.2], [3.17, 4.26, 13.44], [1.06, 6.38, 15.9], [3.17, 4.26, 16.15], [1.06, 4.26, 19.06], [3.17, 6.38, 19.31], [1.06, 4.26, 21.77], [3.17, 6.38, 22.02], [0.87, 6.58, 25.05], [3.0, 0.04, 25.27], [0.83, 6.55, 27.84], [2.97, 4.67, 28.33], [0.49, 6.73, 48.34], [2.9, 2.07, 48.74], [2.52, 0.82, 47.57], [0.73, 0.53, 47.68], [2.95, 4.98, 47.72], [0.17, 3.22, 47.51], [2.91, 7.48, 47.2], [2.62, 5.77, 46.11], [0.8, 5.97, 46.16], [2.91, 1.66, 45.98], [0.35, 8.46, 45.02], [2.93, 4.24, 45.08], [2.56, 2.56, 44.27], [0.8, 2.51, 44.23], [2.94, 6.82, 44.31], [0.32, 5.07, 43.41], [2.95, 0.82, 43.41], [2.58, 7.63, 42.54], [0.8, 7.63, 42.53], [2.93, 3.37, 42.54], [0.32, 1.67, 41.66], [2.95, 5.93, 41.66], [2.58, 4.23, 40.79], [0.8, 4.23, 40.79], [2.93, 8.48, 40.79], [0.32, 6.78, 39.91], [2.95, 2.53, 39.91], [2.58, 0.82, 39.04], [0.8, 0.82, 39.04], [2.93, 5.08, 39.04], [0.32, 3.37, 38.17], [2.95, 7.63, 38.17], [2.58, 5.93, 37.29], [0.8, 5.93, 37.29], [2.93, 1.67, 37.29], [0.32, 8.48, 36.42], [2.95, 4.23, 36.42], [2.58, 2.52, 35.55], [0.8, 2.52, 35.54], [2.93, 6.78, 35.55], [0.32, 5.07, 34.66], [2.96, 0.82, 34.65], [2.58, 7.61, 33.83], [0.82, 7.63, 33.77], [2.93, 3.36, 33.81], [0.34, 1.79, 32.98], [2.97, 5.93, 33.0], [2.57, 4.3, 32.0], [0.79, 4.3, 32.13], [2.91, 8.39, 31.99], [0.43, 6.67, 31.18], [2.87, 2.58, 31.18], [2.53, 0.93, 30.55], [0.8, 0.72, 30.4], [2.83, 5.3, 30.42]], "largest_force_eV_per_A": 0.042}, "run_times": ["structure search with the learned potential PET-MAD and D3 (87 atoms): 261 s on 16 vCPUs (AMD EPYC).", "r²SCAN+rVV10 potentials and edges of a bulk crystal in our DFT code, 2 runs (4 to 5 atoms): 4 to 6 s each on 16 vCPUs (AMD EPYC).", "HSE06 band edges of a bulk crystal in our DFT code, 2 runs (4 to 5 atoms): 9 to 10 s each on 16 vCPUs (AMD EPYC).", "r²SCAN+rVV10 relaxation of a slab in our DFT code, 5 runs (32 to 87 atoms): 33 to 268 s each on 16 vCPUs (AMD EPYC, Intel Xeon).", "r²SCAN+rVV10 single point of a slab in our DFT code, 5 runs (32 to 87 atoms): 42 to 304 s each on 16 vCPUs (AMD EPYC, Intel Xeon)."]}